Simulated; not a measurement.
{"property": "how strain changes a point defect's energies", "host": "rutile GeO2", "formula": "GeO2", "defect": "Nb on a site of Ge", "symbol": "Nb_Ge", "method": "Plane-wave PAW DFT, in a supercell of 144 sites with one k-point away from Γ, Gaussian smearing of 0.01 eV and no symmetry, at 0 K and without vibrations, dispersion or spin–orbit coupling. Each charge starts from its own lowest site, structure and spin, which a search of many sites, rebonded shapes and random moves had found in r²SCAN and HSE06, without strain. HSE06 relaxed the atoms to 0.005 eV/Å without strain, and to 0.01 at each strain of the series. DD-r²SCAN and r²SCAN each moved the atoms again, without strain. Each method has its own lattice and elastic constants, and its cutoff's middle is 510 eV in HSE06, 570 eV in DD-r²SCAN and 570 eV in r²SCAN. DD-r²SCAN is a dielectric-dependent global hybrid on r²SCAN, whose 24.9% of exact exchange is the inverse of r²SCAN's optical permittivity. G₀W₀ gives only the slope of the host's gap, on r²SCAN's orbitals and lattice and among 4×4×4 k-points, and warned that its gap or screening isn't converged. Each relaxed cell was searched for lower electronic states, with an open shell's net spin held. A strained one starts from the unstrained structure and magnetic order, so another form may come lower under strain. Dipoles come from the stress less the perfect supercell's, averaged over the defect's own symmetry. Charged formation energies have Kumagai and Oba's correction, with r²SCAN's static permittivity and its slope in the strain. Their dipoles take the band edge's own slope, in place of the program's estimated offset.", "known_error": "Against measurements, and as a share of their mean size, HSE06 missed the volumes of 12 dopants in Si, Ge, GaAs and diamond by 20% on average, the pressure shifts of 16 levels in Si, Ge, GaAs and InP by 19%, and the traceless dipoles of 6 defects in Si and diamond by 26%, with every clear sign right. Most of those levels' shifts are largely the band's own. No other host was checked, and so no oxide or nitride.", "definitions": "Strain and stress are positive in tension. The conventional cell's a lies along x and its b in the plane of x and y, and tensors are listed as xx, yy, zz, yz, xz and xy. The elastic dipole is minus the formation energy's slope in the strain, with the atoms' chemical potentials fixed. The relaxation volume is that energy's slope in the pressure, where 1 Å³ is 6.24 meV/GPa. It's the crystal's change of volume at a fixed number of sites. An atom's listed neighbours are only its nearest, and may leave out bonds that are over about a tenth longer. A charged defect's values depend on where its electrons go, and have the Fermi level tied to the valence band's top unless they name the conduction band. Where a strain splits either edge, dipoles and slopes take its mean, while the series takes the highest valence state and the lowest conduction one. Under biaxial strain the crystal is a film on the named plane with a free face, and under uniaxial stress a bar along the named direction with free sides, both by linear elasticity. The values hold only for the printed form and its copies under the host's symmetry. Any form on an unlike site or along an unlike bond wasn't strained, though it can lie close in energy and have slopes of the other sign.", "notes": ["All the methods share a supercell and k-point that needn't have the host's symmetry. Where an unpaired electron has nearly equal orbitals to choose from, that can pick one or turn the dipole."], "host_crystal": {"space_group": "P4_2/mnm", "a_b_c_Å": {"HSE06": [4.408, 4.408, 2.861], "DD-r²SCAN": [4.369, 4.369, 2.844], "r²SCAN": [4.412, 4.412, 2.87]}, "volume_per_atom_Å3": {"HSE06": 9.27, "DD-r²SCAN": 9.05, "r²SCAN": 9.31}, "bulk_modulus_GPa": {"HSE06": 244, "DD-r²SCAN": 274, "r²SCAN": 241}, "elastic_constants_in_HSE06_GPa": {"C11": 330, "C12": 179, "C13": 183, "C33": 603, "C44": 158, "C66": 261}, "band_gap_eV": {"HSE06": 3.85, "DD-r²SCAN": 5.43, "r²SCAN": 2.5}, "gap_under_pressure_meV_per_GPa": {"HSE06": 52.8, "DD-r²SCAN": 52.1, "r²SCAN": 51.4, "G₀W₀": 64.3}, "dipole_to_add_per_unit_charge_for_the_conduction_band_in_HSE06_eV": [11.6, 11.6, 20.1, 0.0, 0.0, 0.0]}, "states": [{"charge": 1, "net_spin_μB": 0, "structure_in_HSE06": {"point_group_within_0.1_Å": "mmm", "in_words": "One Nb has 6 O at 1.95 to 1.97 Å, and lies on a site of Ge, which in the perfect crystal has 6 neighbours at a mean 1.88 Å.", "nearest_atoms_Å": ["Nb 0.00 0.00 0.00", "O -0.88 -0.88 1.50", "O 0.88 0.88 1.50", "O -0.88 -0.88 -1.50", "O 0.88 0.88 -1.50", "O -1.39 1.39 0.00", "O 1.39 -1.39 0.00"]}, "Bader_charges_and_volumes_in_HSE06": "Nb +3.03 e and 8.4 Å³; the perfect host's Ge +2.64 e and 5.9 Å³; the perfect host's O -1.32 e and 11.0 Å³", "elastic_dipole_eV": {"HSE06": [10.4, 10.4, 14.6, 0.0, 0.0, 0.9], "DD-r²SCAN": [11.8, 11.8, 16.5, 0.0, 0.0, 0.6], "r²SCAN": [10.6, 10.6, 14.9, 0.0, 0.0, 0.6]}, "relaxation_volume_Å3": {"HSE06": 7.2, "DD-r²SCAN": 7.4, "r²SCAN": 7.5}, "relaxation_volume_with_the_Fermi_level_at_the_conduction_band_Å3": {"HSE06": 15.7, "DD-r²SCAN": 15.7, "r²SCAN": 15.7}, "slopes_of_the_formation_energy": {"meV_per_%_of_biaxial_strain": {"(0 0 1)": {"HSE06": -119, "DD-r²SCAN": -135, "r²SCAN": -121}}, "meV_per_%_of_strain_under_uniaxial_stress": {"[1 0 0]": {"HSE06": -33, "DD-r²SCAN": -35, "r²SCAN": -32}}}}, {"charge": 0, "net_spin_μB": 1, "structure_in_HSE06": {"point_group_within_0.04_Å": "mmm", "in_words": "One Nb has 6 O at 1.99 to 2.00 Å, and lies on a site of Ge, which in the perfect crystal has 6 neighbours at a mean 1.88 Å. The largest moments, in μB, are 0.77 on Nb.", "nearest_atoms_Å": ["Nb 0.00 0.00 0.00", "O -1.41 1.41 0.00", "O 1.41 -1.41 0.00", "O -0.88 -0.88 1.56", "O -0.88 -0.88 -1.56", "O 0.88 0.88 -1.56", "O 0.88 0.88 1.56"]}, "Bader_charges_and_volumes_in_HSE06": "Nb +2.62 e and 9.5 Å³", "elastic_dipole_eV": {"HSE06": [10.6, 10.6, 20.6, 0.0, 0.0, -3.4], "DD-r²SCAN": [12.2, 12.2, 22.6, 0.0, 0.0, -3.8], "r²SCAN": [10.9, 10.9, 20.9, 0.0, 0.0, -3.6]}, "relaxation_volume_Å3": {"HSE06": 7.9, "DD-r²SCAN": 8.2, "r²SCAN": 8.3}, "slopes_of_the_formation_energy": {"meV_per_%_of_biaxial_strain": {"(0 0 1)": {"HSE06": -86, "DD-r²SCAN": -106, "r²SCAN": -90}}, "meV_per_%_of_strain_under_uniaxial_stress": {"[1 0 0]": {"HSE06": -24, "DD-r²SCAN": -28, "r²SCAN": -24}}}}], "levels": [{"transition": "(+1/0)", "above_the_valence_band_eV": {"HSE06": 2.9, "DD-r²SCAN": 3.44, "r²SCAN": 2.11}, "growth_of_its_distance_from_the_valence_band_meV_per_GPa": {"HSE06": 4, "DD-r²SCAN": 5, "r²SCAN": 5}, "growth_of_its_distance_from_the_conduction_band_meV_per_GPa": {"HSE06": 48, "DD-r²SCAN": 47, "r²SCAN": 46}}], "agreement_of_the_methods": "Each of the defect's volumes and slopes has 3 methods. Of the 9 that aren't close to zero, they agree on every sign, and their range is a median 10% of the largest size. They agree on the order of the charges' volumes.", "series_in_HSE06": {"hydrostatic_pressure": {"volume_change_%": [-1.5, 0.0, 1.5], "pressure_GPa": [3.84, 0.0, -3.49], "band_gap_eV": [4.052, 3.854, 3.665], "charge_+1": {"change_in_formation_energy_meV": [169, 0, -160], "the_same_at_the_conduction_band_meV": [367, 0, -348], "mean_distance_from_Nb_to_its_6_nearest_O_Å": [1.945, 1.952, 1.958]}, "charge_0": {"change_in_formation_energy_meV": [186, 0, -175], "mean_distance_from_Nb_to_its_6_nearest_O_Å": [1.989, 1.996, 2.004]}, "(+1/0)_above_the_valence_band_eV": [2.914, 2.897, 2.881]}, "biaxial_strain_on_(0 0 1)": {"strain_%": [-2.0, -1.0, 0.0, 1.0, 2.0], "stress_GPa": [-8.97, -4.23, 0.0, 3.73, 6.98], "volume_change_per_unit_strain": 1.39, "band_gap_eV": [4.126, 3.977, 3.854, 3.756, 3.685], "rise_of_the_valence_top_beyond_its_mean_slope_meV": [-15, -4, 0, -4, -15], "charge_+1": {"change_in_formation_energy_meV": [249, 121, 0, -114, -219], "the_same_at_the_conduction_band_meV": [522, 245, 0, -212, -387], "mean_distance_from_Nb_to_its_6_nearest_O_Å": [1.942, 1.947, 1.952, 1.957, 1.961]}, "charge_0": {"change_in_formation_energy_meV": [213, 96, 0, -76, -130], "mean_distance_from_Nb_to_its_6_nearest_O_Å": [1.984, 1.99, 1.996, 2.002, 2.007]}, "(+1/0)_above_the_valence_band_eV": [2.86, 2.872, 2.897, 2.935, 2.986]}, "uniaxial_stress_along_[1 0 0]": {"strain_%": [-1.0, 0.0, 1.0], "stress_GPa": [-2.19, 0.0, 2.19], "volume_change_per_unit_strain": 0.38, "band_gap_eV": [3.891, 3.854, 3.829], "rise_of_the_valence_top_beyond_its_mean_slope_meV": [-7, 0, -6], "charge_+1": {"change_in_formation_energy_meV": [25, 0, -39], "the_same_at_the_conduction_band_meV": [63, 0, -64], "mean_distance_from_Nb_to_its_6_nearest_O_Å": [1.951, 1.952, 1.953]}, "charge_0": {"change_in_formation_energy_meV": [24, 0, -24], "mean_distance_from_Nb_to_its_6_nearest_O_Å": [1.995, 1.996, 1.998]}, "(+1/0)_above_the_valence_band_eV": [2.895, 2.897, 2.912]}}, "run_times": ["HSE06 relaxation and search for lower states of the perfect supercell, in the DFT code (144 atoms): 21 s on one H200.", "HSE06 relaxation and search for lower states, in the DFT code, 2 runs (144 atoms): 35 to 36 s each on one H100.", "HSE06 relaxations and searches for lower states under strain of the perfect supercell, in the DFT code, 2 runs (144 atoms): 35 to 42 s each on one H200.", "HSE06 relaxations and searches for lower states under strain of the perfect supercell, in the DFT code (144 atoms): 75 s on one H100.", "HSE06 relaxations and searches for lower states under strain, in the DFT code, 2 runs (144 atoms): 148 to 194 s each on one H100.", "DD-r²SCAN relaxation and search for lower states of the perfect supercell, in the DFT code (144 atoms): 28 s on one H200.", "DD-r²SCAN relaxation and search for lower states, in the DFT code, 2 runs (144 atoms): 48 to 51 s each on one H100.", "r²SCAN relaxation and search for lower states of the perfect supercell, in the DFT code (144 atoms): 155 s on 8 vCPUs (Intel Xeon).", "r²SCAN relaxation and search for lower states, in the DFT code, 2 runs (144 atoms): 291 to 357 s each on 8 vCPUs (AMD EPYC 9755, Intel Xeon)."]}